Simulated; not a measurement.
{"material": "Pa-3 PdSb₂(100) on I4/mmm K₂UO₄(001)", "family": "metals on semiconductors and insulators", "design": {"substrate": "K2UO4", "film": "PdSb2", "fit": 1}, "method": "One abrupt interface between two stoichiometric slabs in vacuum, at 0 K, with the film strained to the substrate. Indices are on the axes of each space group's standard setting. Each crystal was relaxed beforehand in r²SCAN+rVV10 in VASP. The learned potential PET-MAD ranked its faces and endings, and with D3 chose the arrangement, and but for magnetic metals and some other magnets set the film's thinning and inner displacements and each slab's far face, which DFT holds as they are. r²SCAN+rVV10 in our DFT code (PAW, 480 eV, dipole correction) relaxed up to 6 Å on each side of the interface, and the same atoms of each slab alone, for up to three pairs of endings. The values are those of the pair with the highest work of separation less the cost of its two cuts, which is the potential's less what the bare slabs gain in DFT. Band edges are those of the unstrained bulk crystals in HSE06, plus any spin–orbit shift from r²SCAN in VASP, lined up by the atoms' potentials in each slab's middle, and followed to the interface along any field there.", "check_against_measurements": {"summary": "The barriers were compared with published measurements on 249 pairs, whatever face was measured and with a pair's two barriers related by its measured gap, and were 0.45 eV off for electrons and 0.53 for holes (root mean square), with the largest misses on wide gaps. Their differences between two substrates under one metal beat predicting none, though for electrons only narrowly without the gaps of over 5 eV, but those between two metals on one substrate didn't: they were 0.44 eV off against 0.38, though 70% of those measured at 0.2 eV or more had the right sign. The works were compared with those of 62 pairs, mostly from liquid drops on ceramics or glass and then raised by 28% (the median by which the solid metals' calculated surface energies exceed their liquids' measured surface tensions), and were 0.76 J/m² too high on average, most of all on nitrides, SiC and diamond, and their differences were worse than predicting none (1.04 against 0.54 J/m²). The dipole is unchecked. Where two metals' barriers were calculated to differ by 0.65 eV or more, the measured difference was typically a third of that, so a ranking of metals is the calculation's, and may not hold in real contacts. The 25 electron barriers that were calculated at 0.6 eV or less, with 1.5 eV or more for holes, were 0.5 eV too low on average. About a fifth of the library was added after this comparison: most of its magnets, ordered alloys and semimetals, every crystal of over 24 atoms, and those with Pr, Nd or a noble gas. Eleven electron barriers with those metals, seven of them Cr's, were then 0.77 eV off, or 0.43 without Cr on BN, which was 2.2 eV too low. Three more were stopped unfinished.", "properties": {"electron barrier": {"bar": "missed, with an error in a change of substrate of 0.63 eV, against a bar of 0.40 and 1.31 for predicting no change", "least_change_taken_as_resolved": "0.65 eV"}, "hole barrier": {"bar": "missed, with an error in a change of substrate of 0.80 eV, against a bar of 0.40 and 1.71 for predicting no change", "least_change_taken_as_resolved": "0.8 eV"}}, "failed": {"a barrier's change between two metals on one substrate": "an error of 0.44 eV, against a bar of 0.40 and 0.38 for predicting no change", "work of separation": "an error in a change of 1.04 J/m², against a bar of 0.45 and 0.54 for predicting no change"}}, "known_limit": "Against measurements of liquid metals on crystals with a gap, this method's works of separation did worse than predicting no change. They are those of ideal, clean faces, and can be many times the measured ones, above all on diamond, SiC and nitrides.", "warnings": ["Nothing tests how far the two crystals would react in time, or whether this interface could be grown. Other faces, endings or oxygen contents can give very different values."], "substrate": {"formula": "K2UO4", "space_group": "I4/mmm", "lattice_lengths_A": [4.313, 4.313, 13.158], "face": "(001)", "cells_in_the_ending": 1, "outer_planes_before_relaxing": "KO, UO₂ at 2.0 Å", "on_the_relaxed_bare_face": "each element's outermost atom lies at a depth of 0.0 Å for K, 0.0 Å for O and 1.9 Å for U", "hse06_gap_eV": 3.28, "r2scan_rvv10_gap_without_spin_orbit_coupling_eV": 2.23, "spin_orbit_coupling_included": true, "bare_ionisation_energy_eV": 4.67, "bare_electron_affinity_eV": 1.39}, "film": {"formula": "PdSb2", "space_group": "Pa-3", "lattice_lengths_A": [6.495, 6.495, 6.495], "face": "(100)", "cells_in_the_ending": 1, "outer_planes_before_relaxing": "Sb₂, Pd₂ at 0.8 Å, Sb₂ at 1.6 Å", "on_the_relaxed_bare_face": "each element's outermost atom lies at a depth of 0.0 Å for Sb and 0.8 Å for Pd", "note": "The lattice lengths are the unstrained crystal's, and the bare levels the strained film's.", "bare_work_function_eV": 4.65}, "fit": "2 cells of PdSb₂(100) on 5 of K₂UO₄(001), with [01-1] along [2-10], in 93.0 Å² and 153 atoms; the film is strained by +5.0% and +5.0% in the plane and −4.6% along its normal", "values": {"electron_barrier_eV": 2.39, "hole_barrier_eV": 0.89, "work_of_separation_J_per_m2": 0.29, "shortest_distance_across_A": 3.08, "interface_dipole_eV": 0.87}, "standard_errors": {}, "definitions": {"electron_barrier_eV": "The substrate's conduction edge less the Fermi level.", "hole_barrier_eV": "The Fermi level less the substrate's valence edge.", "work_of_separation_J_per_m2": "The energy to part the interface into two relaxed slabs, with the film still strained.", "shortest_distance_across_A": "The shortest distance between an atom of the substrate and one of the film.", "interface_dipole_eV": "How far joining raises the film's levels against the substrate's, from where a common vacuum level puts them."}, "search": ["the learned potential PET-MAD, with D3's dispersion, relaxed 32 placings, and has a work of separation of 0.39 J/m² for this one", "K₂UO₄ ends, before relaxing and in one cell of its face, in KO, UO₂ at 2.0 Å", "PdSb₂ ends, before relaxing and in one cell of its face, in Sb₂, Pd₂ at 0.8 Å, Sb₂ at 1.6 Å"], "other_endings": [], "bonding": "shortest distance across 3.08 Å (Sb–O, the film's atom first); contacts within 1.17 times their covalent radii and 0.7 Å of both atoms' shortest: Sb–K 8.6 per nm² at 3.45–3.94 Å, Pd–K 1.1 per nm² at 3.53 Å", "structure": {"cell_A": [[4.313, 8.626, 0.0], [-8.626, 4.313, 0.0], [0.0, 0.0, 43.2]], "symbols": "K O U O O O K K O U O O O K K O U O O O K K O U O O O K K O U O O O K K O U O O O K K O U O O O K K O U O O O K K O U O O O K K O U O O O K K O U O O O K K O U O O O K K O U O O O K K O U O O O K K O U O O O K Sb Sb Pd Pd Sb Sb Sb Sb Pd Pd Sb Sb Sb Sb Pd Pd Sb Sb Sb Sb Pd Pd Sb Sb Sb Sb Pd Pd Sb Sb Sb Sb Pd Pd Sb Sb Sb Sb Pd Pd Sb Sb Sb Sb Pd Pd Sb Sb", "substrate_atoms": 105, "positions_from_the_learned_potential_A": [[-2.16, 6.47, 6.61], [-0.0, 8.63, 6.66], [-0.0, 8.63, 8.58], [-2.16, 8.63, 8.57], [-0.01, 6.47, 8.57], [-0.0, 8.63, 10.51], [-2.16, 6.48, 10.58], [-0.0, 8.63, 13.13], [-2.16, 6.47, 13.19], [-2.16, 6.47, 15.12], [-0.0, 6.47, 15.12], [-2.16, 8.63, 15.12], [-2.16, 6.47, 17.06], [-4.31, 4.31, 17.12], [-2.16, 6.46, 19.68], [0.07, 8.65, 19.72], [-4.33, 4.31, 21.63], [-2.17, 4.31, 21.59], [-4.31, 6.47, 21.6], [-4.28, 4.34, 23.53], [-2.21, 6.49, 23.55], [-2.16, 10.78, 6.61], [-4.32, 4.32, 6.66], [-4.32, 4.32, 8.58], [-6.47, 4.31, 8.57], [-0.01, 10.79, 8.57], [-4.32, 4.32, 10.51], [-2.16, 10.79, 10.58], [-4.31, 4.31, 13.13], [-2.16, 10.78, 13.19], [-2.16, 10.78, 15.12], [-0.0, 10.78, 15.12], [-6.47, 4.31, 15.12], [-2.16, 10.78, 17.06], [-4.31, 8.63, 17.12], [-2.16, 10.79, 19.69], [-4.35, 4.28, 19.71], [-4.32, 8.62, 21.63], [-2.16, 8.62, 21.56], [-4.32, 10.77, 21.63], [-4.26, 8.62, 23.53], [-2.13, 10.66, 23.76], [-6.47, 6.47, 6.61], [-4.32, 8.63, 6.66], [-4.32, 8.63, 8.58], [2.15, 4.31, 8.57], [-4.32, 6.47, 8.57], [-4.32, 8.63, 10.51], [-6.47, 6.48, 10.58], [-4.31, 8.63, 13.13], [-6.47, 6.47, 13.19], [-6.47, 6.47, 15.12], [-4.31, 6.47, 15.12], [2.16, 4.31, 15.12], [-6.47, 6.47, 17.06], [-8.63, 4.31, 17.12], [-6.49, 6.46, 19.69], [-4.38, 8.64, 19.7], [-4.32, 12.93, 21.68], [-6.48, 4.33, 21.62], [-0.01, 2.15, 21.7], [-4.25, 12.89, 23.58], [-6.52, 6.48, 23.68], [2.15, 6.47, 6.61], [-0.0, 0.01, 6.66], [-0.0, 0.0, 8.58], [2.15, 8.63, 8.57], [-4.32, 10.79, 8.57], [-0.0, 0.0, 10.51], [2.16, 6.48, 10.58], [4.31, 8.63, 13.13], [2.16, 6.47, 13.19], [2.16, 6.47, 15.12], [-4.31, 10.78, 15.12], [2.16, 8.63, 15.12], [2.16, 6.47, 17.06], [0.0, 4.31, 17.12], [2.15, 6.48, 19.69], [4.27, 8.65, 19.75], [-0.01, 4.31, 21.65], [2.15, 4.3, 21.7], [-0.01, 6.46, 21.6], [-0.06, 4.35, 23.55], [2.14, 6.41, 23.72], [-2.16, 2.16, 6.61], [-0.0, 4.32, 6.66], [-0.0, 4.32, 8.58], [-2.16, 4.31, 8.57], [-0.01, 2.16, 8.57], [-0.0, 4.32, 10.51], [-2.16, 2.16, 10.58], [-0.0, 4.31, 13.13], [-2.16, 2.16, 13.19], [-2.16, 2.16, 15.12], [-0.0, 2.16, 15.12], [-2.16, 4.31, 15.12], [-2.16, 2.16, 17.06], [0.0, 8.63, 17.12], [-2.16, 2.13, 19.7], [0.04, 4.28, 19.72], [0.0, 8.62, 21.65], [2.16, 8.62, 21.72], [-0.01, 10.78, 21.67], [-0.07, 8.61, 23.55], [-2.16, 2.28, 23.73], [-3.04, 3.43, 36.59], [-1.52, 9.66, 36.58], [-5.42, 7.31, 35.82], [-3.25, 11.59, 35.82], [-5.5, 4.65, 35.56], [-2.76, 7.2, 35.56], [-2.35, 3.68, 33.73], [-0.82, 9.88, 33.72], [-0.66, 1.64, 33.02], [-5.0, 3.9, 33.02], [-7.68, 3.9, 32.37], [-4.95, 6.5, 32.37], [-3.91, 3.28, 30.6], [-2.32, 9.27, 30.59], [-6.11, 7.12, 30.0], [-3.91, 11.34, 30.0], [-6.25, 4.48, 29.32], [-3.47, 6.88, 29.33], [-1.78, 3.95, 27.46], [-0.2, 9.99, 27.45], [-0.12, 1.88, 27.16], [-4.43, 4.02, 27.15], [-7.04, 4.25, 26.49], [-4.2, 6.62, 26.5], [-5.19, 9.9, 36.59], [0.64, 3.19, 36.58], [1.05, 9.47, 35.82], [-1.09, 5.12, 35.82], [0.97, 6.8, 35.56], [-0.6, 0.73, 35.56], [-4.5, 10.15, 33.73], [1.34, 3.42, 33.72], [-2.81, 8.11, 33.02], [1.47, 6.05, 33.02], [-1.21, 6.06, 32.37], [1.52, 8.66, 32.37], [2.56, 5.43, 30.59], [-0.15, 2.8, 30.59], [0.36, 9.29, 30.0], [-1.77, 4.86, 30.0], [0.19, 6.65, 29.36], [3.0, 9.05, 29.33], [-3.92, 10.4, 27.45], [-6.67, 7.85, 27.45], [-2.26, 8.34, 27.14], [2.06, 6.19, 27.21], [-0.5, 6.39, 26.52], [2.26, 8.77, 26.5]], "relaxed_positions_A": [[-2.16, 6.47, 6.61], [-0.0, 8.63, 6.66], [-0.0, 8.63, 8.58], [-2.16, 8.63, 8.57], [-0.01, 6.47, 8.57], [-0.0, 8.63, 10.51], [-2.16, 6.48, 10.58], [0.0, 8.63, 13.13], [-2.16, 6.47, 13.19], [-2.16, 6.47, 15.12], [0.0, 6.47, 15.12], [-2.16, 8.63, 15.12], [-2.16, 6.47, 17.06], [-4.31, 4.31, 17.12], [-2.14, 6.46, 19.69], [0.11, 8.68, 19.79], [-4.32, 4.31, 21.67], [-2.16, 4.31, 21.64], [-4.32, 6.46, 21.57], [-4.28, 4.41, 23.58], [-2.2, 6.48, 23.52], [-2.16, 10.78, 6.61], [-4.32, 4.32, 6.66], [-4.32, 4.32, 8.58], [-6.47, 4.31, 8.57], [-0.01, 10.79, 8.57], [-4.32, 4.32, 10.51], [-2.16, 10.79, 10.58], [-4.31, 4.31, 13.13], [-2.16, 10.78, 13.19], [-2.16, 10.78, 15.12], [0.0, 10.78, 15.12], [-6.47, 4.31, 15.12], [-2.16, 10.78, 17.06], [-4.31, 8.63, 17.12], [-2.15, 10.79, 19.71], [-4.35, 4.22, 19.74], [-4.31, 8.62, 21.65], [-2.15, 8.61, 21.62], [-4.3, 10.77, 21.73], [-4.29, 8.55, 23.57], [-2.13, 10.65, 23.71], [-6.47, 6.47, 6.61], [-4.32, 8.63, 6.66], [-4.32, 8.63, 8.58], [2.15, 4.31, 8.57], [-4.32, 6.47, 8.57], [-4.32, 8.63, 10.51], [-6.47, 6.48, 10.58], [-4.31, 8.63, 13.13], [-6.47, 6.47, 13.19], [-6.47, 6.47, 15.12], [-4.31, 6.47, 15.12], [2.16, 4.31, 15.12], [-6.47, 6.47, 17.06], [-8.63, 4.31, 17.12], [-6.51, 6.45, 19.7], [-4.34, 8.69, 19.73], [-4.3, 12.92, 21.76], [-6.48, 4.31, 21.69], [-0.0, 2.14, 21.78], [-4.2, 12.88, 23.7], [-6.48, 6.51, 23.62], [2.15, 6.47, 6.61], [-0.0, 0.01, 6.66], [-0.0, 0.0, 8.58], [2.15, 8.63, 8.57], [-4.32, 10.79, 8.57], [-0.0, 0.0, 10.51], [2.16, 6.48, 10.58], [4.31, 8.63, 13.13], [2.16, 6.47, 13.19], [2.16, 6.47, 15.12], [-4.31, 10.78, 15.12], [2.16, 8.63, 15.12], [2.16, 6.47, 17.06], [0.0, 4.31, 17.12], [2.18, 6.49, 19.71], [4.26, 8.63, 19.82], [-0.0, 4.31, 21.67], [2.16, 4.3, 21.7], [0.01, 6.46, 21.62], [-0.04, 4.37, 23.59], [2.16, 6.37, 23.68], [-2.16, 2.16, 6.61], [-0.0, 4.32, 6.66], [-0.0, 4.32, 8.58], [-2.16, 4.31, 8.57], [-0.01, 2.16, 8.57], [-0.0, 4.32, 10.51], [-2.16, 2.16, 10.58], [0.0, 4.31, 13.13], [-2.16, 2.16, 13.19], [-2.16, 2.16, 15.12], [0.0, 2.16, 15.12], [-2.16, 4.31, 15.12], [-2.16, 2.16, 17.06], [0.0, 8.63, 17.12], [-2.14, 2.12, 19.72], [0.02, 4.24, 19.75], [0.02, 8.62, 21.72], [2.18, 8.61, 21.84], [0.01, 10.77, 21.79], [-0.08, 8.55, 23.63], [-2.16, 2.3, 23.7], [-3.0, 3.45, 36.61], [-1.48, 9.67, 36.6], [-5.38, 7.33, 35.83], [-3.21, 11.61, 35.84], [-5.46, 4.67, 35.58], [-2.72, 7.22, 35.58], [-2.31, 3.69, 33.75], [-0.78, 9.9, 33.74], [-0.62, 1.66, 33.04], [-4.96, 3.92, 33.04], [-7.64, 3.92, 32.39], [-4.91, 6.52, 32.39], [-3.89, 3.3, 30.62], [-2.29, 9.29, 30.62], [-6.1, 7.14, 30.0], [-3.9, 11.35, 29.99], [-6.22, 4.46, 29.29], [-3.46, 6.93, 29.35], [-1.85, 3.97, 27.46], [-0.24, 9.97, 27.46], [-0.18, 1.9, 27.17], [-4.49, 4.01, 27.13], [-7.1, 4.28, 26.43], [-4.23, 6.61, 26.52], [-5.16, 9.92, 36.61], [0.67, 3.2, 36.6], [1.09, 9.49, 35.83], [-1.05, 5.14, 35.84], [1.01, 6.82, 35.58], [-0.57, 0.75, 35.58], [-4.47, 10.16, 33.75], [1.37, 3.43, 33.74], [-2.78, 8.13, 33.04], [1.51, 6.07, 33.04], [-1.17, 6.07, 32.39], [1.56, 8.68, 32.39], [2.6, 5.44, 30.61], [-0.13, 2.82, 30.62], [0.37, 9.31, 30.01], [-1.76, 4.87, 30.01], [0.23, 6.63, 29.38], [3.01, 9.1, 29.34], [-3.97, 10.44, 27.44], [-6.71, 7.83, 27.45], [-2.31, 8.36, 27.17], [2.02, 6.17, 27.21], [-0.55, 6.42, 26.55], [2.23, 8.76, 26.51]], "largest_force_eV_per_A": 0.07}, "run_times": ["structure search with the learned potential PET-MAD and D3 (153 atoms): 317 s on 16 vCPUs (AMD EPYC).", "r²SCAN+rVV10 potentials and edges of a bulk crystal in our DFT code (7 atoms): 7 s on 16 vCPUs (AMD EPYC).", "HSE06 band edges of a bulk crystal in our DFT code (7 atoms): 39 s on 16 vCPUs (AMD EPYC).", "r²SCAN+rVV10 relaxation of a slab in our DFT code, 3 runs (105 to 153 atoms): 272 to 4,407 s each on 16 vCPUs (AMD EPYC).", "r²SCAN+rVV10 single point of a slab in our DFT code, 2 runs (105 to 153 atoms): 629 to 6,476 s each on 16 vCPUs (AMD EPYC, Intel Xeon).", "r²SCAN+rVV10 relaxation of a slab in our DFT code (48 atoms): 56 s on 16 vCPUs (AMD EPYC).", "r²SCAN+rVV10 single point of a slab in our DFT code (48 atoms): 85 s on 16 vCPUs (AMD EPYC)."]}